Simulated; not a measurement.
{"series": "Diffusion of the O vacancy, at charge 0, along grain boundaries of MgO (rock salt)", "what_changes": "the boundary", "about": "These values are gathered from the members' own records, and the series may have further members that aren't given here. A pair of members is compared in the methods that have both. The methods disagree on it if two put it in opposite orders, each by more than any stated margin, and it's otherwise too close to tell if one is within that margin. Signs are counted likewise. A percentage is null where the mean size is within the margin. Agreement between methods doesn't show that they're right.", "quantities": [{"quantity": "migration barrier in the easiest direction, in eV", "methods_and_checks": ["r²SCAN forms and saddles in the DFT code, from a learned potential's search, with the other methods as single points on those structures, scaled to their own lattices. They're at 0 K, with one defect in a small periodic cell. Each migration barrier counts from the lowest state in its own cell, so a boundary that binds the mover can have a higher one than the crystal and still carry more. A migration barrier leaves out the cost of forming the defect. A charged cell has no correction for its images. No antisites were sought. DD-PBE0 is a dielectric-dependent hybrid, whose share of exact exchange, 0.333, is one over r²SCAN's electronic permittivity of the host. This sort missed its lab check, of migration barriers in oxides. The mean error of r²SCAN was 2.69 eV for 6 measured activation energies, none in HfO₂ (75% of their size, with all of ours too low). Differences between movers in one oxide were off by 2.33 eV, or 166% of their measured size. A measured one can include the cost of forming the defect, which a migration barrier doesn't."], "members": [{"member": "Σ5 (210)[001] symmetric tilt boundary", "note": "For the O vacancy, at the boundary: the final single point at its highest point along [001] is magnetic, which lowers it by 0.11 eV in r²SCAN, and it wasn't relaxed in that state.", "r²SCAN": 2.88, "HSE06": 2.95, "DD-PBE0": 3.06, "PBEsol": 2.61}, {"member": "Σ13 (510)[001] symmetric tilt boundary", "note": "For the O vacancy, at the boundary: the final single point at its highest point along [001] is magnetic, which lowers it by 0.12 eV in r²SCAN, and it wasn't relaxed in that state.", "r²SCAN": 3.22, "HSE06": 3.3, "DD-PBE0": 3.46, "PBEsol": 2.89}, {"member": "Σ5 (310)[001] symmetric tilt boundary", "note": "For the O vacancy, at the boundary: the final single point at its highest point along [001] is magnetic, which lowers it by 0.09 eV in r²SCAN, and it wasn't relaxed in that state.", "r²SCAN": 2.96, "HSE06": 3.03, "DD-PBE0": 3.17, "PBEsol": 2.65}, {"member": "Σ3 (112)[1-10] symmetric tilt boundary", "r²SCAN": 2.78, "HSE06": 2.79, "DD-PBE0": 2.93, "PBEsol": 2.4}], "agreement": {"margin": 0.05, "all methods": {"on_each_member's_sign": {"agree": 4, "disagree": 0}, "on_each_pair's_order": {"agree": 5, "disagree": 0, "too_close_to_tell": 1}}, "HSE06 against r²SCAN": {"on_each_member's_sign": {"agree": 4, "disagree": 0}, "on_each_pair's_order": {"agree": 6, "disagree": 0}, "mean_difference": 0.0575, "mean_absolute_difference_as_percent_of_the_mean_size": 1.9, "mean_absolute_difference_in_changes_between_members_as_percent_of_their_mean_size": 15.0}, "DD-PBE0 against r²SCAN": {"on_each_member's_sign": {"agree": 4, "disagree": 0}, "on_each_pair's_order": {"agree": 6, "disagree": 0}, "mean_difference": 0.195, "mean_absolute_difference_as_percent_of_the_mean_size": 6.6, "mean_absolute_difference_in_changes_between_members_as_percent_of_their_mean_size": 21.4}, "PBEsol against r²SCAN": {"on_each_member's_sign": {"agree": 4, "disagree": 0}, "on_each_pair's_order": {"agree": 5, "disagree": 0, "too_close_to_tell": 1}, "mean_difference": -0.323, "mean_absolute_difference_as_percent_of_the_mean_size": 10.9, "mean_absolute_difference_in_changes_between_members_as_percent_of_their_mean_size": 25.0}}}, {"quantity": "segregation energy of the lowest state, in eV (negative where it's bound)", "methods_and_checks": ["r²SCAN forms and saddles in the DFT code, from a learned potential's search, with the other methods as single points on those structures, scaled to their own lattices. They're at 0 K, with one defect in a small periodic cell. Each migration barrier counts from the lowest state in its own cell, so a boundary that binds the mover can have a higher one than the crystal and still carry more. A migration barrier leaves out the cost of forming the defect. A charged cell has no correction for its images. No antisites were sought. DD-PBE0 is a dielectric-dependent hybrid, whose share of exact exchange, 0.333, is one over r²SCAN's electronic permittivity of the host. This sort missed its lab check, of migration barriers in oxides. The mean error of r²SCAN was 2.69 eV for 6 measured activation energies, none in HfO₂ (75% of their size, with all of ours too low). Differences between movers in one oxide were off by 2.33 eV, or 166% of their measured size. A measured one can include the cost of forming the defect, which a migration barrier doesn't."], "members": [{"member": "Σ5 (210)[001] symmetric tilt boundary", "note": "For the O vacancy, at the boundary: the final single point at its highest point along [001] is magnetic, which lowers it by 0.11 eV in r²SCAN, and it wasn't relaxed in that state. For the O vacancy, in the perfect crystal: the final single point at its highest point in any direction is magnetic, which lowers it by 0.16 eV in r²SCAN, and it wasn't relaxed in that state.", "r²SCAN": -0.63, "HSE06": -0.56, "DD-PBE0": -0.58, "PBEsol": -0.58}, {"member": "Σ13 (510)[001] symmetric tilt boundary", "note": "For the O vacancy, at the boundary: the final single point at its highest point along [001] is magnetic, which lowers it by 0.12 eV in r²SCAN, and it wasn't relaxed in that state. For the O vacancy, in the perfect crystal: the final single point at its highest point in any direction is magnetic, which lowers it by 0.16 eV in r²SCAN, and it wasn't relaxed in that state.", "r²SCAN": -0.75, "HSE06": -0.65, "DD-PBE0": -0.67, "PBEsol": -0.65}, {"member": "Σ5 (310)[001] symmetric tilt boundary", "note": "For the O vacancy, at the boundary: the final single point at its highest point along [001] is magnetic, which lowers it by 0.09 eV in r²SCAN, and it wasn't relaxed in that state. For the O vacancy, in the perfect crystal: the final single point at its highest point in any direction is magnetic, which lowers it by 0.16 eV in r²SCAN, and it wasn't relaxed in that state.", "r²SCAN": -0.67, "HSE06": -0.6, "DD-PBE0": -0.61, "PBEsol": -0.61}, {"member": "Σ3 (112)[1-10] symmetric tilt boundary", "note": "For the O vacancy, in the perfect crystal: the final single point at its highest point in any direction is magnetic, which lowers it by 0.16 eV in r²SCAN, and it wasn't relaxed in that state.", "r²SCAN": -0.81, "HSE06": -0.77, "DD-PBE0": -0.77, "PBEsol": -0.78}], "agreement": {"margin": 0.05, "all methods": {"on_each_member's_sign": {"agree": 4, "disagree": 0}, "on_each_pair's_order": {"agree": 4, "disagree": 0, "too_close_to_tell": 2}}, "HSE06 against r²SCAN": {"on_each_member's_sign": {"agree": 4, "disagree": 0}, "on_each_pair's_order": {"agree": 4, "disagree": 0, "too_close_to_tell": 2}, "mean_difference": 0.07, "mean_absolute_difference_as_percent_of_the_mean_size": 9.8, "mean_absolute_difference_in_changes_between_members_as_percent_of_their_mean_size": 29.0}, "DD-PBE0 against r²SCAN": {"on_each_member's_sign": {"agree": 4, "disagree": 0}, "on_each_pair's_order": {"agree": 5, "disagree": 0, "too_close_to_tell": 1}, "mean_difference": 0.0575, "mean_absolute_difference_as_percent_of_the_mean_size": 8.0, "mean_absolute_difference_in_changes_between_members_as_percent_of_their_mean_size": 21.0}, "PBEsol against r²SCAN": {"on_each_member's_sign": {"agree": 4, "disagree": 0}, "on_each_pair's_order": {"agree": 4, "disagree": 0, "too_close_to_tell": 2}, "mean_difference": 0.06, "mean_absolute_difference_as_percent_of_the_mean_size": 8.4, "mean_absolute_difference_in_changes_between_members_as_percent_of_their_mean_size": 35.5}}}, {"quantity": "migration barrier in the easiest direction less the perfect crystal's, in eV", "methods_and_checks": ["r²SCAN forms and saddles in the DFT code, from a learned potential's search, with the other methods as single points on those structures, scaled to their own lattices. They're at 0 K, with one defect in a small periodic cell. Each migration barrier counts from the lowest state in its own cell, so a boundary that binds the mover can have a higher one than the crystal and still carry more. A migration barrier leaves out the cost of forming the defect. A charged cell has no correction for its images. No antisites were sought. DD-PBE0 is a dielectric-dependent hybrid, whose share of exact exchange, 0.333, is one over r²SCAN's electronic permittivity of the host. This sort missed its lab check, of migration barriers in oxides. The mean error of r²SCAN was 2.69 eV for 6 measured activation energies, none in HfO₂ (75% of their size, with all of ours too low). Differences between movers in one oxide were off by 2.33 eV, or 166% of their measured size. A measured one can include the cost of forming the defect, which a migration barrier doesn't."], "members": [{"member": "Σ5 (210)[001] symmetric tilt boundary", "note": "For the O vacancy, at the boundary: the final single point at its highest point along [001] is magnetic, which lowers it by 0.11 eV in r²SCAN, and it wasn't relaxed in that state. For the O vacancy, in the perfect crystal: the final single point at its highest point in any direction is magnetic, which lowers it by 0.16 eV in r²SCAN, and it wasn't relaxed in that state.", "r²SCAN": -1.8, "HSE06": -1.8, "DD-PBE0": -1.88, "PBEsol": -1.64}, {"member": "Σ13 (510)[001] symmetric tilt boundary", "note": "For the O vacancy, at the boundary: the final single point at its highest point along [001] is magnetic, which lowers it by 0.12 eV in r²SCAN, and it wasn't relaxed in that state. For the O vacancy, in the perfect crystal: the final single point at its highest point in any direction is magnetic, which lowers it by 0.16 eV in r²SCAN, and it wasn't relaxed in that state.", "r²SCAN": -1.45, "HSE06": -1.45, "DD-PBE0": -1.49, "PBEsol": -1.36}, {"member": "Σ5 (310)[001] symmetric tilt boundary", "note": "For the O vacancy, at the boundary: the final single point at its highest point along [001] is magnetic, which lowers it by 0.09 eV in r²SCAN, and it wasn't relaxed in that state. For the O vacancy, in the perfect crystal: the final single point at its highest point in any direction is magnetic, which lowers it by 0.16 eV in r²SCAN, and it wasn't relaxed in that state.", "r²SCAN": -1.71, "HSE06": -1.72, "DD-PBE0": -1.78, "PBEsol": -1.59}, {"member": "Σ3 (112)[1-10] symmetric tilt boundary", "note": "For the O vacancy, in the perfect crystal: the final single point at its highest point in any direction is magnetic, which lowers it by 0.16 eV in r²SCAN, and it wasn't relaxed in that state.", "r²SCAN": -1.89, "HSE06": -1.96, "DD-PBE0": -2.01, "PBEsol": -1.85}], "agreement": {"margin": 0.05, "all methods": {"on_each_member's_sign": {"agree": 4, "disagree": 0}, "on_each_pair's_order": {"agree": 5, "disagree": 0, "too_close_to_tell": 1}}, "HSE06 against r²SCAN": {"on_each_member's_sign": {"agree": 4, "disagree": 0}, "on_each_pair's_order": {"agree": 6, "disagree": 0}, "mean_difference": -0.02, "mean_absolute_difference_as_percent_of_the_mean_size": 1.2, "mean_absolute_difference_in_changes_between_members_as_percent_of_their_mean_size": 15.6}, "DD-PBE0 against r²SCAN": {"on_each_member's_sign": {"agree": 4, "disagree": 0}, "on_each_pair's_order": {"agree": 6, "disagree": 0}, "mean_difference": -0.0775, "mean_absolute_difference_as_percent_of_the_mean_size": 4.5, "mean_absolute_difference_in_changes_between_members_as_percent_of_their_mean_size": 17.7}, "PBEsol against r²SCAN": {"on_each_member's_sign": {"agree": 4, "disagree": 0}, "on_each_pair's_order": {"agree": 5, "disagree": 0, "too_close_to_tell": 1}, "mean_difference": 0.102, "mean_absolute_difference_as_percent_of_the_mean_size": 6.0, "mean_absolute_difference_in_changes_between_members_as_percent_of_their_mean_size": 27.7}}}, {"quantity": "activation energy of that mover's dilute flux in the easiest direction less the perfect crystal's, in eV (with the segregation energy counted)", "methods_and_checks": ["r²SCAN forms and saddles in the DFT code, from a learned potential's search, with the other methods as single points on those structures, scaled to their own lattices. They're at 0 K, with one defect in a small periodic cell. Each migration barrier counts from the lowest state in its own cell, so a boundary that binds the mover can have a higher one than the crystal and still carry more. A migration barrier leaves out the cost of forming the defect. A charged cell has no correction for its images. No antisites were sought. DD-PBE0 is a dielectric-dependent hybrid, whose share of exact exchange, 0.333, is one over r²SCAN's electronic permittivity of the host. This sort missed its lab check, of migration barriers in oxides. The mean error of r²SCAN was 2.69 eV for 6 measured activation energies, none in HfO₂ (75% of their size, with all of ours too low). Differences between movers in one oxide were off by 2.33 eV, or 166% of their measured size. A measured one can include the cost of forming the defect, which a migration barrier doesn't."], "members": [{"member": "Σ5 (210)[001] symmetric tilt boundary", "note": "For the O vacancy, at the boundary: the final single point at its highest point along [001] is magnetic, which lowers it by 0.11 eV in r²SCAN, and it wasn't relaxed in that state. For the O vacancy, in the perfect crystal: the final single point at its highest point in any direction is magnetic, which lowers it by 0.16 eV in r²SCAN, and it wasn't relaxed in that state.", "r²SCAN": -2.43, "HSE06": -2.36, "DD-PBE0": -2.46, "PBEsol": -2.22}, {"member": "Σ13 (510)[001] symmetric tilt boundary", "note": "For the O vacancy, at the boundary: the final single point at its highest point along [001] is magnetic, which lowers it by 0.12 eV in r²SCAN, and it wasn't relaxed in that state. For the O vacancy, in the perfect crystal: the final single point at its highest point in any direction is magnetic, which lowers it by 0.16 eV in r²SCAN, and it wasn't relaxed in that state.", "r²SCAN": -2.2, "HSE06": -2.1, "DD-PBE0": -2.16, "PBEsol": -2.01}, {"member": "Σ5 (310)[001] symmetric tilt boundary", "note": "For the O vacancy, at the boundary: the final single point at its highest point along [001] is magnetic, which lowers it by 0.09 eV in r²SCAN, and it wasn't relaxed in that state. For the O vacancy, in the perfect crystal: the final single point at its highest point in any direction is magnetic, which lowers it by 0.16 eV in r²SCAN, and it wasn't relaxed in that state.", "r²SCAN": -2.39, "HSE06": -2.32, "DD-PBE0": -2.4, "PBEsol": -2.2}, {"member": "Σ3 (112)[1-10] symmetric tilt boundary", "note": "For the O vacancy, in the perfect crystal: the final single point at its highest point in any direction is magnetic, which lowers it by 0.16 eV in r²SCAN, and it wasn't relaxed in that state.", "r²SCAN": -2.7, "HSE06": -2.73, "DD-PBE0": -2.79, "PBEsol": -2.63}], "agreement": {"margin": 0.05, "all methods": {"on_each_member's_sign": {"agree": 4, "disagree": 0}, "on_each_pair's_order": {"agree": 5, "disagree": 0, "too_close_to_tell": 1}}, "HSE06 against r²SCAN": {"on_each_member's_sign": {"agree": 4, "disagree": 0}, "on_each_pair's_order": {"agree": 5, "disagree": 0, "too_close_to_tell": 1}, "mean_difference": 0.0525, "mean_absolute_difference_as_percent_of_the_mean_size": 2.8, "mean_absolute_difference_in_changes_between_members_as_percent_of_their_mean_size": 25.3}, "DD-PBE0 against r²SCAN": {"on_each_member's_sign": {"agree": 4, "disagree": 0}, "on_each_pair's_order": {"agree": 5, "disagree": 0, "too_close_to_tell": 1}, "mean_difference": -0.0225, "mean_absolute_difference_as_percent_of_the_mean_size": 1.7, "mean_absolute_difference_in_changes_between_members_as_percent_of_their_mean_size": 26.6}, "PBEsol against r²SCAN": {"on_each_member's_sign": {"agree": 4, "disagree": 0}, "on_each_pair's_order": {"agree": 5, "disagree": 0, "too_close_to_tell": 1}, "mean_difference": 0.165, "mean_absolute_difference_as_percent_of_the_mean_size": 6.8, "mean_absolute_difference_in_changes_between_members_as_percent_of_their_mean_size": 27.3}}}]}